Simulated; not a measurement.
{"formula": "FrRb5Zn2O5", "space_group": "Cm", "property": "band gap", "method": {"name": "HSE06, without phonons or spin–orbit coupling, but for the values that name the coupling", "program": "dft", "known_error": "In our tests on 31 oxides and halides of Zn, Cd, Ga, In, Ge, Sn or Sb, HSE06's gap was nearly always narrower than the measured one, by 0.55 eV on average."}, "notes": ["The change that spin–orbit coupling makes to the gap is from HSE06 made self-consistent with it.", "Coordinates of k are in the reciprocal axes of the conventional cell.", "The remaining notes are on the crystal's structure and ground state.", "Nearly all the compounds of Fr from which the hull is built are copies of like elements' compounds, so a missing competing phase is likelier than usual."], "structure": {"cell": {"a": 7.107, "b": 12.014, "c": 6.93, "beta": 92.85}, "sites": [["Fr", "2a", 0, 0, 0], ["Rb", "2a", 0.3073, 0, 0.614], ["Rb", "4b", 0.1575, 0.2831, 0.7859], ["Rb", "4b", 0.1619, 0.2674, 0.2951], ["Zn", "2a", 0.4553, 0, 0.1216], ["Zn", "2a", 0.8523, 0, 0.4918], ["O", "2a", 0.6082, 0, 0.3582], ["O", "4b", 0.3661, 0.1357, 0.0169], ["O", "4b", 0.4627, 0.3633, 0.5592]], "relaxed_in": "r²SCAN", "starting_structure": "a guess, made by putting other elements into another crystal's structure, with its cell estimated from like compounds, by learned potentials and a fit to DFT's volumes"}, "values": {"band_gap_eV": 2.85, "gap_type": "indirect", "valence_top_at": "zone-boundary point k = (0, 1, 0)", "conduction_bottom_at": "Γ", "least_direct_gap_eV": 2.93, "least_direct_gap_at": "Γ", "band_gap_with_spin_orbit_eV": 2.85, "least_direct_gap_with_spin_orbit_eV": 2.93}, "ground_state": {"method": "r²SCAN", "program": "dft", "energy_above_hull_meV_per_atom": 0, "band_gap_eV": 1.93, "band_gap_with_spin_orbit_eV": 1.93, "magnetic_order": "none"}, "run_times": {"this_property": ["HSE06 single point with band energies, 2 runs (13 atoms): 12 s (3×3×3 k-mesh, bands at 1 k-point) and 37 s (36 k-points, bands at 4 k-points) on 16 vCPUs (AMD EPYC).", "HSE06+SOC single point with band energies (13 atoms, 3×3×3 k-mesh, bands at 1 k-point): 8.2 min on 32 vCPUs (Intel Xeon).", "Together these used 4.6 vCPU-hours."]}}